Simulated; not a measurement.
{"formula": "Fr2BeTe2", "space_group": "Ibam", "property": "orbital make-up of the electronic states", "method": {"name": "r²SCAN+rVV10, with Löwdin's projections of the states", "program": "our DFT code", "known_error": "In our tests on 61 crystals, our DFT code and VASP agreed within 0.05 eV on a centre and 1 point on a share nine times in ten, but another choice of orbitals often changes a share by 10 to 60% of itself, and typically moves a centre by 0.1 eV, or by 0.3 for an early metal's d and 0.7 for a metal's p."}, "notes": ["Our DFT code projects the states on free atoms' orbitals, made orthogonal by Löwdin's method, and our own script averages over energy, so counts and shares are approximate.", "A shell's centre is the mean energy of the middle 80% of its filled states, over all its element's atoms, and its marks are the means around their 10% and 90% points. Its count includes its share of the bonds, so a formally empty shell has one too.", "Energies are from the valence-band top, and states are counted down to −17 eV. A shell may have gaps between its marks, so its centre is a mean and needn't be a level. Weight in a distant band can pull a mark far out, and the centre too.", "The shares of the highest filled and the lowest empty state are means over any states that are degenerate with them. Those within 0.3 eV can differ, since a flatter band nearby can outweigh that state.", "These states are calculated without spin–orbit coupling, which would split Te 5p.", "The remaining notes are on the crystal's structure and ground state.", "Nearly all the compounds of Fr from which the hull is built are copies of like elements' compounds, so a missing competing phase is likelier than usual.", "The gap in r²SCAN+rVV10 is typically 20 to 30% too narrow, by our tests.", "With spin–orbit coupling a gap in r²SCAN+rVV10 is usually too narrow, so it needn't be nearer the real one than the gap without."], "caution": "Some of these results are doubtful; see the notes after them.", "structure": {"cell": {"a": 7.822, "b": 15.209, "c": 6.84}, "sites": [["Fr", "8j", 0.1678, 0.3523, 0], ["Be", "4a", 0, 0, 0.25], ["Te", "8j", 0.1619, 0.0896, 0]], "relaxed_in": "r²SCAN+rVV10", "starting_structure": "a guess, made by putting other elements into another crystal's structure, with its cell estimated from like compounds, by learned potentials and a fit to DFT's volumes"}, "values": {"filled_shells": {"Te 5s": {"electrons_per_atom": 1.7, "centre_eV": -10.0, "lower_mark_eV": -10.8, "upper_mark_eV": -7.1}, "Te 5p": {"electrons_per_atom": 4.8, "centre_eV": -1.34, "lower_mark_eV": -3.4, "upper_mark_eV": -0.3}}, "shares_within_0.3_eV_of_the_valence_band_top_percent": {"Te 5p": 94, "the rest": 6}, "shares_within_0.3_eV_of_the_conduction_band_bottom_percent": {"Te 5s": 14, "Te 5p": 5, "the rest": 81}, "shares_of_the_highest_filled_state_percent": {"Te 5p": 97, "the rest": 3}, "shares_of_the_lowest_empty_state_percent": {"Te 5s": 24, "Te 5p": 1, "the rest": 76}}, "ground_state": {"method": "r²SCAN+rVV10", "program": "our DFT code", "energy_above_hull_meV_per_atom": 0, "magnetic_order": "none"}, "notes_on_the_results": {"notes": ["The rest of the states lies in shells that aren't named, such as most elements' outer s, or in no orbital, as between the atoms. At the conduction-band bottom it is so large that the named shells are a poor description. Most metals' empty p shells aren't projected on, so their neighbours' counts and shares take in part of that weight."]}, "run_times": {"this_property": ["Our DFT code, r²SCAN+rVV10 single point with density of states (10 atoms, 4×4×4 k-mesh, 9×9×9 k-mesh for the density of states): 37 s on 16 vCPUs (Intel Xeon)."]}}